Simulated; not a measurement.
{"property": "segregation of a dopant, solute or vacancy to a planar fault", "host": "Nb", "host_structure": "bcc", "fault": "top of the slip by 1/2[1 -1 1] on (1 1 0)", "guest": "V on a site of Nb", "series": ["Guests on sites of Nb at the top of the slip by 1/2[1 -1 1] on (1 1 0) in bcc Nb"], "definition": "A segregation energy is that of the cell with the guest at a site, less that with it at the reference, 10.6 Å from the fault's middle. A negative one means that the fault binds the guest. The crystal has slipped by 0.50 of the vector, where its energy is highest, so a negative one lowers the barrier to slip.", "method": "r²SCAN, with plane waves and PAW, in a fixed periodic cell of 108 sites, in which the faults lie 21 Å apart and the guest 9.3 Å from its images. The learned potential PET-MAD, which knows no charge, relaxed 15 starts, with the guest or its neighbours pushed off each site. r²SCAN relaxed every atom, from each ideal site, keeping each start's symmetry, with each atomic plane's centre held sideways. The plane waves faded out smoothly about a cutoff of 390 eV, with Gaussian smearing of 0.2 eV, and energies are taken to zero width. It was relaxed on 4×3×1 k-points, and its energy is on 7×6×2 (generalised). The DFT code's search for lower electronic states ran on each final structure, on the coarser mesh, and included magnetic ones. PBEsol and RPBE repeated the main sites as single points on r²SCAN's structures, at 360 and 360 eV. The structures were scaled by 0.991 for PBEsol and 1.008 for RPBE, which brings the pure host to that functional's own volume. There is no spin–orbit coupling, and no vibration or temperature. Neighbours are listed out to 3.49 Å, or to 1.22 times the nearest one's distance if that is more.", "known_errors": "These segregation energies haven't been checked against measurements. Wider or longer cells, or denser k-meshes, moved the energies of ten substitutional solutes in nonmagnetic elemental metals by 0.005 eV (5%) on average, and at most by 0.02. Larger cells weren't tried in compounds. A search with three times the starts and no symmetry changed one of 13 cases drawn at random, none of them an interstitial, by over 0.01 eV. That was Ni in TiN, by 0.06, which can leave its site in several directions. A metal's expansion is an estimate, corrected by the finer mesh's stress and a guessed stiffness, and can differ by 0.05 Å from its relaxed structure's.", "doubts": ["Some of these results are doubtful; see the notes after them."], "segregation_energy_on_the_site_nearest_the_fault's_middle_eV": {"r2SCAN": 0.043, "PBEsol": -0.024, "RPBE": -0.025}, "agreement": "The methods disagree on the sign. They span 0.068, or 222% of their mean size.", "lowest_site_near_the_fault": {"height_ang": -5.91, "segregation_energy_eV": {"r2SCAN": -0.004, "PBEsol": -0.021, "RPBE": -0.018}}, "sites": [{"height_ang": -1.25, "segregation_energy_eV": {"r2SCAN": 0.043, "PBEsol": -0.024, "RPBE": -0.025}, "r2SCAN": {"without_the_guest": {"neighbours_ang": "4 Nb at 2.861, 2 Nb at 2.868, 2 Nb at 2.882, 2 Nb at 3.304, 2 Nb at 3.310", "bader_charge_e": -0.02}, "neighbours_ang": "2 Nb at 2.757, 2 Nb at 2.776, 1 Nb at 2.842, 1 Nb at 2.849, 2 Nb at 2.865, 2 Nb at 3.234, 1 Nb at 3.294, 1 Nb at 3.300", "move_off_the_site_ang": 0.1, "bader_charge_e": 0.16, "moment_muB": 1.3, "segregation_on_the_coarser_mesh_eV": 0.052}}, {"height_ang": -3.6, "segregation_energy_eV": {"r2SCAN": 0.034, "PBEsol": -0.004, "RPBE": -0.004}, "r2SCAN": {"without_the_guest": {"neighbours_ang": "2 Nb at 2.846, 4 Nb at 2.861, 2 Nb at 2.868, 2 Nb at 3.291, 2 Nb at 3.304, 2 Nb at 3.310", "bader_charge_e": 0.02}, "neighbours_ang": "2 Nb at 2.813, 2 Nb at 2.832, 2 Nb at 2.839, 2 Nb at 2.843, 2 Nb at 3.263, 2 Nb at 3.279, 2 Nb at 3.287", "move_off_the_site_ang": 0.0, "bader_charge_e": 0.27, "moment_muB": 1.44, "segregation_on_the_coarser_mesh_eV": 0.04}}, {"height_ang": -5.91, "segregation_energy_eV": {"r2SCAN": -0.004, "PBEsol": -0.021, "RPBE": -0.018}, "r2SCAN": {"without_the_guest": {"neighbours_ang": "2 Nb at 2.846, 6 Nb at 2.862, 2 Nb at 3.291, 4 Nb at 3.305", "bader_charge_e": 0.01}, "neighbours_ang": "2 Nb at 2.815, 5 Nb at 2.832, 1 Nb at 2.835, 2 Nb at 3.266, 4 Nb at 3.284", "move_off_the_site_ang": 0.0, "bader_charge_e": 0.25, "moment_muB": 1.5, "segregation_on_the_coarser_mesh_eV": 0.007}}, {"height_ang": -8.25, "segregation_energy_eV": {"r2SCAN": -0.003}, "r2SCAN": {"without_the_guest": {"neighbours_ang": "8 Nb at 2.862, 6 Nb at 3.305", "bader_charge_e": 0.0}, "neighbours_ang": "3 Nb at 2.830, 5 Nb at 2.834, 3 Nb at 3.281, 3 Nb at 3.285", "move_off_the_site_ang": 0.0, "bader_charge_e": 0.24, "moment_muB": 1.56, "segregation_on_the_coarser_mesh_eV": 0.002}}, {"height_ang": -10.59, "role": "the reference", "stands_at_eV": 0.0, "r2SCAN": {"without_the_guest": {"neighbours_ang": "8 Nb at 2.861, 6 Nb at 3.304", "bader_charge_e": 0.0}, "neighbours_ang": "6 Nb at 2.830, 2 Nb at 2.835, 4 Nb at 3.278, 2 Nb at 3.285", "move_off_the_site_ang": 0.0, "bader_charge_e": 0.24, "moment_muB": 1.56}}], "change_in_the_fault's_energy_for_each_percent_of_those_sites_mJ_per_m2": {"about": "It's an estimate for dilute guests spread at random, with no segregation. One part sums the energies on the 6 atomic planes of Nb nearest the fault, and is uncertain by about 0.6, from the reference alone. The other is from the fault's own stress, as each per cent changes the lattice by −0.061%, taken as alike along all axes.", "r2SCAN": 1.9, "its_parts": {"from_the_sites": 3.0, "from_the_lattice": -1.1}}, "relaxation_volume_at_the_reference_from_the_cell's_pressure_r2SCAN_ang3": -3.3, "clean_fault_r2SCAN": {"energy_mJ_per_m2": 670, "expansion_along_the_normal_ang": 0.15, "volume_for_each_site_ang3": 18.16}, "perfect_crystal_r2SCAN": {"space_group": "Im-3m (229)", "unstrained_cell_to_which_the_indices_refer": {"a_ang": 3.304, "b_ang": 3.304, "c_ang": 3.304, "alpha": 90.0, "beta": 90.0, "gamma": 90.0}, "bulk_modulus_at_fixed_shape_and_sites_GPa": 174}, "structures_r2SCAN": {"about": "The atoms are those nearest the guest, in Å from it, with z along the fault's normal.", "cell_ang": [[7.629, -5.395, 0.0], [1.907, 10.79, 0.0], [-1.431, 0.0, 21.181]], "at_a_height_of_-1.25_ang": ["V 0.000 0.000 0.000", "Nb 0.919 -2.595 0.095", "Nb -0.927 2.598 0.094", "Nb 0.956 1.336 -2.239", "Nb -0.961 -1.337 -2.237", "Nb 2.841 0.001 0.078", "Nb -2.848 -0.003 0.077", "Nb -1.393 -0.004 2.503", "Nb 1.388 0.001 2.506", "Nb 1.899 -1.348 -2.243", "Nb -1.903 1.344 -2.244", "Nb 1.907 2.684 0.105", "Nb -1.919 -2.682 0.106", "Nb 0.459 2.732 2.597", "Nb -0.470 -2.738 2.597", "Nb 2.381 -2.717 2.569", "Nb -2.390 2.720 2.569", "Nb -0.001 -0.001 -4.574", "Nb -0.017 -4.038 -2.238", "Nb 0.002 4.042 -2.241", "Nb 3.820 1.350 -2.236", "Nb -3.833 -1.347 -2.233", "Nb -3.818 2.695 0.084", "Nb -4.269 -0.006 2.582", "Nb 3.328 2.696 2.607", "Nb -3.339 -2.690 2.606", "Nb -0.487 1.347 4.903", "Nb 0.477 -1.348 4.902"], "at_the_reference": ["V 0.000 0.000 0.000", "Nb 0.946 1.335 2.308", "Nb 0.946 1.335 -2.308", "Nb -0.946 -1.335 2.308", "Nb -0.946 -1.335 -2.308", "Nb -0.941 2.673 0.000", "Nb 0.941 -2.673 0.000", "Nb 2.835 0.001 -0.001", "Nb -2.835 -0.001 0.001", "Nb -1.895 1.342 2.313", "Nb 1.895 -1.342 -2.313", "Nb -1.896 1.341 -2.314", "Nb 1.896 -1.341 2.314", "Nb 1.898 2.681 0.000", "Nb -1.898 -2.681 0.000", "Nb 0.000 4.045 2.329", "Nb 0.000 4.045 -2.330", "Nb 0.000 -4.045 2.330", "Nb 0.000 -4.045 -2.329", "Nb 0.000 0.000 -4.669", "Nb 0.000 0.000 4.669", "Nb 3.815 1.348 2.329", "Nb 3.815 1.349 -2.329", "Nb -3.815 -1.349 2.329", "Nb -3.815 -1.348 -2.329", "Nb 3.815 -2.697 0.000"]}, "notes_on_the_results": {"doubts": ["In PBEsol the largest moments at the main sites are 0, 0, 0 and 0 μB, unlike r²SCAN's, so its energies are of another magnetic state.", "In RPBE the largest moments at the main sites are 0, 0, 0 and 0 μB, unlike r²SCAN's, so its energies are of another magnetic state."]}, "run_times": ["r²SCAN relaxation of the perfect crystal, in the DFT code (1 atoms): 10 s on 8 vCPUs (AMD EPYC).", "r²SCAN single points of the perfect crystal, in the DFT code (9 atoms): 92 s on 8 vCPUs (AMD EPYC).", "r²SCAN relaxations and single points along a slip, in the DFT code (9 atoms): 544 s on 16 vCPUs (AMD EPYC).", "a search of a guest's sites and forms on the learned potential PET-MAD (108 atoms): 52 s on 16 vCPUs (AMD EPYC).", "r²SCAN runs of the wide cell without a guest, in the DFT code, 2 runs (108 atoms): 331 to 439 s each on 16 vCPUs (AMD EPYC, AMD EPYC 9755).", "r²SCAN relaxation and single point of a guest at one site, in the DFT code (108 atoms): 1,515 s on 32 vCPUs (AMD EPYC 9755).", "r²SCAN relaxation and single point of a guest at one site, in the DFT code, 3 runs (108 atoms): 63 to 83 s each on one H100.", "r²SCAN relaxation and single point of a guest at one site, in the DFT code (108 atoms): 2,391 s on 16 vCPUs (AMD EPYC 9755).", "PBEsol search for the perfect crystal's volume, in the DFT code (1 atoms): 4 s on 8 vCPUs (AMD EPYC).", "PBEsol single points on r²SCAN's structures, in the DFT code (108 atoms): 1,121 s on 16 vCPUs (AMD EPYC).", "PBEsol single points on r²SCAN's structures, in the DFT code, 3 runs (108 atoms): 28 to 31 s each on one H100.", "RPBE search for the perfect crystal's volume, in the DFT code (1 atoms): 4 s on 8 vCPUs (AMD EPYC).", "RPBE single points on r²SCAN's structures, in the DFT code, 4 runs (108 atoms): 33 to 84 s each on one H100."]}